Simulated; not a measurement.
{"formula": "LaAs3O9", "space_group": "C222_1", "property": "elastic stiffness", "method": {"name": "r²SCAN, from the stresses under small strains with the atoms relaxed, at 0 K", "program": "dft", "known_error": "In our tests of r²SCAN on semiconductors and insulators without moments, the bulk modulus was typically 6% from the measured one (167 crystals), and the shear modulus 4%, mostly too high (57)."}, "notes": ["The remaining notes are on the crystal's structure and ground state.", "The gap in r²SCAN is typically 20 to 30% too narrow, by our tests."], "caution": "Some of these results are doubtful; see the notes after them.", "values": {"bulk_modulus_GPa": null, "shear_modulus_GPa": null, "young_modulus_GPa": null, "poisson_ratio": null, "elastically_stable": null, "elastic_constants_GPa": null, "density_g_per_cm3": 4.16}, "structure": {"cell": {"a": 9.034, "b": 11.713, "c": 7.653}, "sites": [["La", "4a", 0.1201, 0, 0], ["As", "4a", 0.7478, 0, 0], ["As", "8c", 0.0188, 0.3241, 0.4561], ["O", "4b", 0, 0.3879, 0.25], ["O", "8c", 0.0097, 0.1868, 0.0471], ["O", "8c", 0.1339, 0.3874, 0.9391], ["O", "8c", 0.1485, 0.025, 0.6742], ["O", "8c", 0.1716, 0.3733, 0.5411]], "relaxed_in": "r²SCAN", "starting_structure": "a guess, made by putting other elements into another crystal's structure, and relaxing or resizing it with learned potentials"}, "ground_state": {"method": "r²SCAN", "program": "dft", "energy_above_hull_meV_per_atom": 31, "magnetic_order": "none"}, "notes_on_the_results": {"notes": ["A strain of about 1% moves atoms by up to 0.18 Å, too far for the stresses to be taken as linear in it, so there are no reliable elastic constants. The crystal is very soft along that motion, or unstable. Atoms of the site O5, counting that element's sites in the structure's order, move furthest, one of them roughly along [1−10], under the strain ε₂ = −1%, ε₅ = +1.5% (x along a and y in the plane of a and b).", "A linear fit to the stresses all the same gives, in GPa, C₁₁ = 132, C₁₂ = 53.5, C₁₃ = 23.9, C₂₂ = 109, C₂₃ = 14.3, C₃₃ = 99.9, C₄₄ = 11.2, C₅₅ = 2.6, C₆₆ = 13.8 (atoms relaxed under strains of about 1%, x along a and y in the plane of a and b). Hill's mean of those gives a bulk modulus of 56.7 GPa and a shear modulus of 15.3 GPa. These numbers may be far off, and don't count as results.", "The remaining notes are on the crystal's structure and ground state.", "Learned potentials relaxed some other structures of this formula and put them higher, and DFT didn't calculate them, so one may still be lower."]}, "run_times": {"this_property": ["r²SCAN relaxation in a fixed cell for the elastic constants, 6 runs (26 atoms, 48 k-points): from 34 s (6 steps) to 54 s (9 steps) on 16 vCPUs (AMD EPYC), summing to 4.4 min."]}}